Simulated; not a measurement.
{"formula": "YAu4Al8Si", "space_group": "I4/mmm", "property": "orbital make-up of the electronic states", "method": {"name": "r²SCAN, with Löwdin's projections of the states", "program": "our DFT code", "known_error": "In our tests on 61 crystals, our DFT code and VASP agreed within 0.05 eV on a centre and 1 point on a share nine times in ten, but another choice of orbitals often changes a share by 10 to 60% of itself, and typically moves a centre by 0.1 eV, or by 0.3 for an early metal's d and 0.7 for a metal's p."}, "notes": ["Our DFT code projects the states on free atoms' orbitals, made orthogonal by Löwdin's method, and our own script averages over energy, so counts and shares are approximate.", "A shell's centre is the mean energy of the middle 80% of its filled states, over all its element's atoms, and its marks are the means around their 10% and 90% points. Its count includes its share of the bonds, so a formally empty shell has one too.", "Energies are from the Fermi level, and states are counted down to −12 eV, or −17 for Y 4d, Al 3p and Si 3p. A shell may have gaps between its marks, so its centre is a mean and needn't be a level. Weight in a distant band can pull a mark far out, and the centre too.", "Densities of states are of both spins, and are converged to about 5%, except beside narrow peaks and in dips. Those at the Fermi level are averaged over about 0.1 eV, so beside a steep edge they take in its tail.", "The rest of the states lies in shells that aren't named, such as most elements' outer s, or in no orbital, as between the atoms. Most metals' empty p shells aren't projected on, so their neighbours' counts and shares take in part of that weight.", "The d shell of Y is wide enough to take in part of the neighbours' states, so its weight in the filled states and at the Fermi level can be too high.", "These states are calculated without spin–orbit coupling, which would split Au 5d."], "structure": {"cell": {"a": 5.97, "c": 28.731}, "sites": [["Y", "4d", 0, 0.5, 0.25], ["Au", "2a", 0, 0, 0], ["Au", "2b", 0, 0, 0.5], ["Au", "4e", 0, 0, 0.2079], ["Au", "8g", 0, 0.5, 0.1051], ["Al", "16m", 0.2499, 0.2499, 0.3433], ["Al", "16m", 0.2499, 0.2499, 0.4475], ["Si", "4e", 0, 0, 0.292]], "relaxed_in": "r²SCAN", "starting_structure": "a guess, made by putting other elements into another crystal's structure, and relaxing or resizing it with learned potentials"}, "values": {"filled_shells": {"Y 4d": {"electrons_per_atom": 2.1, "centre_eV": -2.77, "lower_mark_eV": -7.4, "upper_mark_eV": -0.4}, "Au 5d": {"electrons_per_atom": 9.5, "centre_eV": -6.43, "lower_mark_eV": -7.4, "upper_mark_eV": -5.1}, "Al 3p": {"electrons_per_atom": 2.2, "centre_eV": -4.05, "lower_mark_eV": -8.5, "upper_mark_eV": -0.8}, "Si 3p": {"electrons_per_atom": 3.2, "centre_eV": -3.77, "lower_mark_eV": -7.2, "upper_mark_eV": -1.2}}, "states_at_the_fermi_level_per_eV_per_atom": 0.25, "mean_states_per_eV_per_atom_in_ranges_from_the_fermi_level": {"−1.5 to 0 eV": 0.31, "−0.3 to 0 eV": 0.24, "0 to 0.3 eV": 0.23, "0 to 1.5 eV": 0.24}, "shares_at_the_fermi_level_percent": {"Al 3p": 54, "Y 4d": 14, "Si 3p": 6, "Au 5d": 5, "the rest": 21}, "states_at_the_fermi_level_per_eV_per_atom_of_its_element": {"Y 4d": 0.48, "Au 5d": 0.045, "Al 3p": 0.24, "Si 3p": 0.22}}, "ground_state": {"method": "r²SCAN", "program": "our DFT code", "energy_above_hull_meV_per_atom": 0, "magnetic_order": "none"}, "notes_on_the_results": {"notes": ["Within 1.5 eV of the Fermi level the density of states, per eV and atom and averaged over about 0.1 eV, is highest (0.42) at the upper end of that range. Within 1.5 eV of the Fermi level it is lowest (0.12) at +0.75 eV."]}, "run_times": {"this_property": ["Our DFT code, r²SCAN single point with density of states (28 atoms, 6×6×6 k-mesh, 11×11×11 k-mesh for the density of states): 71 s on 16 vCPUs (AMD EPYC)."]}}